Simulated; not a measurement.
{"material": "R-3m LaSb₅O₁₂(10-14) on F-43m NbFeSb(110)", "family": "junctions of semiconductors and insulators", "design": {"substrate": "NbFeSb", "film": "LaSb5O12", "fit": 1}, "method": "One abrupt interface between two stoichiometric slabs in vacuum, at 0 K, with the film strained to the substrate. Indices are on the axes of each space group's standard setting. Each crystal was relaxed beforehand in r²SCAN+rVV10 in VASP. The learned potential PET-MAD ranked its faces and endings, and with D3 chose the arrangement, and but for magnetic metals and some other magnets set the film's thinning and inner displacements and each slab's far face, which DFT holds as they are. r²SCAN+rVV10 in our DFT code (PAW, 480 eV, dipole correction) relaxed up to 6 Å on each side of the interface, and the same atoms of each slab alone, for up to three pairs of endings. The values are those of the pair with the highest work of separation less the cost of its two cuts, which is the potential's less what the bare slabs gain in DFT. That pair's bare film is then compared, by its shape, with a table, made once beforehand, of the substrates that this library's calculations relaxed for the same cut of its face. Here the most like of them lies clearly above the lowest in a cell that tiles this one, of those with no more paired anions. So the film is also started from that lowest slab, strained to fit, and relaxed and run in the same way as the search's. It ends 0.19 J/m² lower, so the work of separation, the film's bare levels and the dipole are that film's. The field that carries the film's band edges to the interface in the joined cell is still fitted with the search's own film. Band edges are those of the unstrained bulk crystals in HSE06, plus any spin–orbit shift, lined up by the atoms' potentials in each slab's middle, and followed to the interface along any field there. The spin–orbit shifts of NbFeSb and LaSb₅O₁₂ are from r²SCAN in VASP.", "check_against_measurements": {"summary": "The valence offsets were compared with published measurements on 103 pairs, whatever face was measured, and the conduction offsets on 40, many of them derived from measured gaps. They were 0.91 and 0.93 eV off (root mean square). Half of the valence offsets were within 0.38 eV, but 19 missed by over 1 eV, and the worst by 3.9 eV. Sorted afterwards, those with a face that is said to be made neutral by a partly filled plane, or with a warning of a field, did no better than predicting no change, and those with a gap of over 6 eV were about 1.2 eV off. The work and the dipole are unchecked. About a fifth of the library was added after this comparison: most of its magnets, ordered alloys and semimetals, every crystal of over 24 atoms, and those with Pr, Nd or a noble gas.", "properties": {"valence offset": {"bar": "missed, with a mean error in a change of 0.92 eV, against a bar of 0.35 and 1.76 for predicting no change", "least_change_taken_as_resolved": "0.95 eV"}, "conduction offset": {"bar": "missed, with a mean error in a change of 0.70 eV, against a bar of 0.35 and 1.42 for predicting no change", "least_change_taken_as_resolved": "0.95 eV"}}}, "known_limit": "Our DFT code often warns that a k-mesh, which is shifted off Γ, lacks the crystal's symmetry. For 107 bulk crystals with that warning, the HSE06 gaps were within 0.1 eV of VASP's. Its effect on the slabs is untested.", "warnings": ["Nothing tests how far the two crystals would react in time, or whether this interface could be grown. Other faces, endings or oxygen contents can give very different values."], "caution": "Some of these results are doubtful; see the notes after them.", "substrate": {"formula": "NbFeSb", "space_group": "F-43m", "lattice_lengths_A": [5.91, 5.91, 5.91], "face": "(110)", "cells_in_the_ending": 1, "outer_planes_before_relaxing": "NbFeSb, NbFeSb at 2.1 Å", "on_the_relaxed_bare_face": "each element's outermost atom lies at a depth of 0.0 Å for Sb, 0.3 Å for Nb and 0.3 Å for Fe", "hse06_gap_eV": 1.26, "r2scan_rvv10_gap_without_spin_orbit_coupling_eV": 0.75, "spin_orbit_coupling_included": true, "bare_ionisation_energy_eV": 4.7, "bare_electron_affinity_eV": 3.44}, "film": {"formula": "LaSb5O12", "space_group": "R-3m", "lattice_lengths_A": [7.285, 7.285, 16.403], "face": "(10-14)", "cells_in_the_ending": 1, "outer_planes_before_relaxing": "O, Sb at 0.7 Å, SbO₃ at 1.2 Å, LaSbO₄ at 2.5 Å (the cut goes through a plane of O₃, and leaves it partly filled, with O)", "on_the_relaxed_bare_face": "each element's outermost atom lies at a depth of 0.0 Å for O, 0.5 Å for Sb and 2.0 Å for La", "note": "The lattice lengths are the unstrained crystal's, and the bare levels the strained film's.", "hse06_gap_eV": 4.7, "r2scan_rvv10_gap_without_spin_orbit_coupling_eV": 3.91, "spin_orbit_coupling_included": true, "bare_ionisation_energy_eV": 8.47, "bare_electron_affinity_eV": 3.77}, "fit": "1 cell of LaSb₅O₁₂(10-14) on 3 of NbFeSb(110), with [1-210] along [1-1-2], in 74.1 Å² and 207 atoms; the film is strained by +2.0% and −0.6% in the plane and −0.4% along its normal", "values": {"valence_offset_eV": -2.6, "conduction_offset_eV": 0.85, "work_of_separation_J_per_m2": 2.26, "shortest_distance_across_A": 1.89, "interface_dipole_eV": 1.17, "alignment": "straddling (type I), with the lower conduction edge in NbFeSb and the higher valence edge in NbFeSb"}, "standard_errors": {}, "definitions": {"valence_offset_eV": "The film's valence edge less the substrate's.", "conduction_offset_eV": "The film's conduction edge less the substrate's.", "work_of_separation_J_per_m2": "The energy to part the interface into two relaxed slabs, with the film still strained.", "shortest_distance_across_A": "The shortest distance between an atom of the substrate and one of the film.", "interface_dipole_eV": "How far joining raises the film's levels against the substrate's, from where a common vacuum level puts them."}, "search": ["the learned potential PET-MAD, with D3's dispersion, relaxed 32 placings, and has a work of separation of 2.46 J/m² for this one, against its own bare slabs", "NbFeSb ends, before relaxing and in one cell of its face, in NbFeSb, NbFeSb at 2.1 Å", "LaSb₅O₁₂ ends, before relaxing and in one cell of its face, in O, Sb at 0.7 Å, SbO₃ at 1.2 Å, LaSbO₄ at 2.5 Å (the cut goes through a plane of O₃, and leaves it partly filled, with O)"], "other_endings": [], "bonding": "shortest distance across 1.89 Å (O–Nb, the film's atom first); contacts within 1.17 times their covalent radii and 0.7 Å of both atoms' shortest: O–Nb 4.0 per nm² at 1.89–2.07 Å, O–Fe 2.7 per nm² at 2.06–2.07 Å, Sb–Fe 2.7 per nm² at 2.37–2.44 Å, La–Sb 1.3 per nm² at 3.95 Å", "structure": {"cell_A": [[4.179, 5.91, 0.0], [-8.358, 5.91, 0.0], [0.0, 0.0, 57.6]], "symbols": "Nb Fe Sb Nb Fe Sb Nb Fe Sb Nb Fe Sb Nb Fe Sb Nb Fe Sb Nb Fe Sb Nb Fe Sb Nb Fe Sb Nb Fe Sb Nb Fe Sb Nb Fe Sb Nb Fe Sb Nb Fe Sb Nb Fe Sb Nb Fe Sb Nb Fe Sb Nb Fe Sb Nb Fe Sb Nb Fe Sb Nb Fe Sb Nb Fe Sb Nb Fe Sb Nb Fe Sb Nb Fe Sb Nb Fe Sb Nb Fe Sb Nb Fe Sb Nb Fe Sb Nb Fe Sb Nb Fe Sb Nb Fe Sb Nb Fe Sb O Sb Sb O O O O O La Sb O O O O O O Sb Sb Sb Sb O O O O O O La Sb O O O O O O Sb Sb Sb Sb O O O O O O La Sb O O O O O O Sb Sb Sb Sb O O O O O O La Sb O O O O O O Sb Sb Sb Sb O O O O O O La Sb O O O O O O Sb Sb Sb Sb O O O O O O La Sb O O O O O Sb Sb O", "substrate_atoms": 99, "positions_from_the_learned_potential_A": [[-4.18, 5.96, 7.16], [-2.09, 7.39, 7.22], [-4.18, 8.95, 6.87], [-2.09, 8.87, 9.06], [-4.18, 10.4, 9.13], [-2.09, 5.91, 9.2], [-4.18, 5.93, 11.26], [-2.09, 7.4, 11.26], [-4.18, 8.88, 11.2], [-2.09, 8.87, 13.32], [-4.18, 10.34, 13.32], [-6.27, 5.91, 13.32], [-4.18, 5.91, 15.41], [-2.09, 7.39, 15.41], [-4.18, 8.87, 15.41], [-2.09, 8.87, 17.5], [-4.18, 10.34, 17.5], [-2.09, 5.91, 17.5], [-4.18, 5.91, 19.59], [-2.09, 7.39, 19.59], [-4.18, 8.87, 19.59], [-2.09, 8.87, 21.68], [-4.18, 10.34, 21.68], [-2.09, 5.91, 21.68], [-4.19, 5.91, 23.77], [-2.09, 7.39, 23.76], [-4.18, 8.87, 23.77], [-2.09, 8.84, 25.88], [-4.16, 10.34, 25.82], [-2.14, 5.89, 25.85], [-4.29, 5.97, 28.05], [-2.17, 7.28, 28.01], [-4.23, 8.97, 27.91], [-0.0, 0.05, 7.16], [-6.27, 7.39, 7.22], [-0.0, 3.04, 6.87], [2.09, 2.96, 9.06], [0.0, 4.49, 9.13], [-6.27, 5.91, 9.2], [0.0, 0.02, 11.26], [-6.27, 7.4, 11.26], [-0.0, 2.97, 11.2], [2.09, 2.96, 13.32], [0.0, 4.43, 13.32], [2.09, 5.91, 13.32], [-8.36, 5.91, 15.41], [-6.27, 7.39, 15.41], [0.0, 2.96, 15.41], [2.09, 2.96, 17.5], [0.0, 4.43, 17.5], [-6.27, 5.91, 17.5], [0.0, 0.0, 19.59], [-6.27, 7.39, 19.59], [0.0, 2.96, 19.59], [-6.27, 8.87, 21.68], [0.0, 4.43, 21.68], [-6.27, 5.91, 21.68], [-8.35, 5.92, 23.76], [-6.27, 7.39, 23.75], [-0.01, 2.97, 23.77], [2.07, 2.95, 25.83], [0.01, 4.49, 25.83], [-6.28, 5.89, 25.86], [-0.01, 0.21, 28.08], [-6.27, 7.37, 27.88], [0.14, 3.15, 28.06], [-0.0, 5.96, 7.16], [-2.09, 1.48, 7.22], [-4.18, 3.04, 6.87], [-2.09, 2.96, 9.06], [-4.18, 4.49, 9.13], [2.09, 5.91, 9.2], [0.0, 5.93, 11.26], [-2.09, 1.49, 11.26], [-4.18, 2.97, 11.2], [-2.09, 2.96, 13.32], [-4.18, 4.43, 13.32], [-2.09, 5.91, 13.32], [0.0, 5.91, 15.41], [-2.09, 1.48, 15.41], [-4.18, 2.96, 15.41], [-2.09, 2.96, 17.5], [-4.18, 4.43, 17.5], [2.09, 5.91, 17.5], [0.0, 5.91, 19.59], [-2.09, 1.48, 19.59], [-4.18, 2.96, 19.59], [-2.09, 2.96, 21.68], [-4.18, 4.43, 21.68], [2.09, 5.91, 21.68], [0.01, 5.93, 23.78], [-2.08, 1.49, 23.76], [-4.18, 2.96, 23.78], [-2.08, 2.97, 25.88], [-4.21, 4.44, 25.84], [2.16, 5.91, 25.85], [0.01, 6.05, 27.81], [-2.04, 1.57, 27.9], [-4.21, 3.08, 28.03], [-2.77, 7.4, 50.73], [-4.27, 6.11, 50.48], [1.25, 3.9, 49.81], [-0.35, 4.98, 49.87], [-3.14, 4.95, 49.44], [-1.78, 7.46, 49.69], [0.59, 2.6, 48.51], [2.23, 5.04, 48.55], [-7.78, 5.69, 48.3], [-1.58, 5.79, 48.58], [-3.63, 9.37, 48.5], [-5.27, 6.82, 48.9], [-1.53, 1.46, 47.56], [-0.12, 6.54, 47.4], [-1.65, 4.29, 47.27], [-2.75, 6.69, 47.21], [-4.32, 7.93, 47.4], [1.65, 5.86, 46.81], [-0.39, 2.85, 46.78], [-4.81, 3.76, 46.43], [-6.41, 4.97, 46.41], [3.45, 5.13, 46.23], [0.87, 1.41, 46.23], [0.78, 4.27, 46.06], [-1.38, 8.43, 45.1], [-3.87, 4.83, 45.07], [-1.39, 5.76, 45.11], [-7.63, 5.76, 45.03], [-1.3, 3.05, 45.02], [1.16, 6.67, 45.07], [-3.46, 7.24, 44.11], [-6.17, 6.39, 43.89], [-3.58, 10.07, 43.89], [-0.44, 0.68, 43.69], [-2.07, 1.82, 43.67], [-4.39, 5.68, 43.35], [-2.3, 8.63, 43.35], [1.64, 3.63, 43.02], [0.01, 4.77, 43.01], [-2.61, 4.97, 42.8], [-1.03, 7.2, 42.81], [-5.32, 4.12, 42.59], [0.94, 2.38, 41.66], [2.6, 4.7, 41.66], [-7.41, 5.6, 41.64], [-1.14, 5.6, 41.64], [-3.23, 8.82, 41.61], [-4.89, 6.5, 41.61], [-1.14, 1.16, 40.68], [0.33, 6.23, 40.47], [-1.26, 4.0, 40.47], [-2.3, 6.43, 40.26], [-3.93, 7.57, 40.25], [2.11, 5.52, 39.92], [0.02, 2.56, 39.93], [-4.4, 3.47, 39.6], [-6.03, 4.61, 39.59], [-4.47, 10.72, 39.38], [-7.07, 7.04, 39.38], [1.18, 3.96, 39.17], [-0.92, 8.12, 38.24], [-3.44, 4.54, 38.24], [-0.92, 5.44, 38.21], [-7.18, 5.44, 38.21], [-0.91, 2.75, 38.19], [1.61, 6.34, 38.19], [-3.0, 6.91, 37.26], [-5.71, 6.07, 37.04], [-3.12, 9.75, 37.04], [0.02, 0.36, 36.84], [-1.61, 1.5, 36.82], [-3.93, 5.36, 36.5], [-1.85, 8.31, 36.5], [2.1, 3.31, 36.18], [0.47, 4.45, 36.16], [-2.16, 4.65, 35.96], [-0.57, 6.87, 35.96], [-4.86, 3.8, 35.75], [1.44, 2.06, 34.77], [3.06, 4.39, 34.77], [-6.97, 5.3, 34.8], [-0.7, 5.29, 34.8], [-2.72, 8.52, 34.72], [-4.49, 6.17, 34.8], [-0.66, 0.9, 33.78], [0.75, 5.92, 33.65], [-0.79, 3.69, 33.6], [-1.97, 6.02, 33.4], [-3.57, 7.25, 33.47], [2.58, 5.26, 33.05], [0.51, 2.31, 33.04], [-4.11, 3.08, 32.58], [-5.29, 4.65, 32.34], [-3.94, 10.57, 32.44], [-6.54, 6.89, 32.41], [1.61, 3.75, 32.26], [-0.79, 7.68, 31.31], [-2.74, 3.44, 31.16], [-0.53, 5.09, 31.46], [-6.73, 5.42, 31.12], [-0.31, 2.48, 31.24], [1.82, 6.19, 31.43], [-5.6, 6.31, 29.54], [-2.34, 9.77, 30.03], [-8.28, 5.91, 29.96], [-1.89, 1.79, 30.28], [-2.61, 7.86, 30.36], [-1.28, 5.93, 29.24]], "relaxed_positions_A": [[-4.18, 5.96, 7.16], [-2.09, 7.39, 7.22], [-4.18, 8.95, 6.87], [-2.09, 8.87, 9.06], [-4.18, 10.4, 9.13], [-2.09, 5.91, 9.2], [-4.18, 5.93, 11.26], [-2.09, 7.4, 11.26], [-4.18, 8.88, 11.2], [-2.09, 8.87, 13.32], [-4.18, 10.34, 13.32], [-6.27, 5.91, 13.32], [-4.18, 5.91, 15.41], [-2.09, 7.39, 15.41], [-4.18, 8.87, 15.41], [-2.09, 8.87, 17.5], [-4.18, 10.34, 17.5], [-2.09, 5.91, 17.5], [-4.18, 5.91, 19.59], [-2.09, 7.39, 19.59], [-4.18, 8.87, 19.59], [-2.09, 8.87, 21.68], [-4.18, 10.34, 21.68], [-2.09, 5.91, 21.68], [-4.2, 5.91, 23.77], [-2.09, 7.39, 23.77], [-4.17, 8.86, 23.77], [-2.07, 8.83, 25.87], [-4.17, 10.32, 25.87], [-2.14, 5.89, 25.83], [-4.25, 5.84, 28.04], [-2.19, 7.22, 27.98], [-4.2, 8.82, 27.84], [-0.0, 0.05, 7.16], [-6.27, 7.39, 7.22], [-0.0, 3.04, 6.87], [2.09, 2.96, 9.06], [0.0, 4.49, 9.13], [-6.27, 5.91, 9.2], [0.0, 0.02, 11.26], [-6.27, 7.4, 11.26], [-0.0, 2.97, 11.2], [2.09, 2.96, 13.32], [0.0, 4.43, 13.32], [2.09, 5.91, 13.32], [-8.36, 5.91, 15.41], [-6.27, 7.39, 15.41], [0.0, 2.96, 15.41], [2.09, 2.96, 17.5], [0.0, 4.43, 17.5], [-6.27, 5.91, 17.5], [0.0, 0.0, 19.59], [-6.27, 7.39, 19.59], [0.0, 2.96, 19.59], [-6.27, 8.87, 21.68], [0.0, 4.43, 21.68], [-6.27, 5.91, 21.68], [-8.35, 5.91, 23.76], [-6.28, 7.38, 23.78], [-0.01, 2.97, 23.76], [2.07, 2.95, 25.83], [0.01, 4.49, 25.84], [-6.28, 5.89, 25.88], [-0.04, 0.22, 28.06], [-6.23, 7.34, 27.96], [0.15, 3.12, 28.02], [-0.0, 5.96, 7.16], [-2.09, 1.48, 7.22], [-4.18, 3.04, 6.87], [-2.09, 2.96, 9.06], [-4.18, 4.49, 9.13], [2.09, 5.91, 9.2], [0.0, 5.93, 11.26], [-2.09, 1.49, 11.26], [-4.18, 2.97, 11.2], [-2.09, 2.96, 13.32], [-4.18, 4.43, 13.32], [-2.09, 5.91, 13.32], [0.0, 5.91, 15.41], [-2.09, 1.48, 15.41], [-4.18, 2.96, 15.41], [-2.09, 2.96, 17.5], [-4.18, 4.43, 17.5], [2.09, 5.91, 17.5], [0.0, 5.91, 19.59], [-2.09, 1.48, 19.59], [-4.18, 2.96, 19.59], [-2.09, 2.96, 21.68], [-4.18, 4.43, 21.68], [2.09, 5.91, 21.68], [0.01, 5.93, 23.77], [-2.08, 1.48, 23.76], [-4.17, 2.96, 23.77], [-2.08, 2.97, 25.89], [-4.21, 4.43, 25.86], [2.15, 5.91, 25.84], [0.02, 5.98, 27.8], [-2.04, 1.53, 27.9], [-4.24, 3.02, 28.02], [-2.79, 7.38, 50.68], [-4.29, 6.09, 50.43], [1.23, 3.88, 49.76], [-0.37, 4.96, 49.82], [-3.16, 4.93, 49.39], [-1.8, 7.44, 49.63], [0.57, 2.58, 48.46], [2.21, 5.02, 48.49], [-7.8, 5.67, 48.24], [-1.6, 5.77, 48.53], [-3.65, 9.35, 48.45], [-5.29, 6.8, 48.84], [-1.54, 1.43, 47.5], [-0.14, 6.52, 47.35], [-1.66, 4.27, 47.22], [-2.77, 6.67, 47.15], [-4.34, 7.91, 47.34], [1.64, 5.84, 46.76], [-0.41, 2.83, 46.72], [-4.83, 3.74, 46.38], [-6.43, 4.94, 46.36], [3.43, 5.11, 46.18], [0.85, 1.39, 46.18], [0.76, 4.25, 46.01], [-1.4, 8.41, 45.04], [-3.89, 4.81, 45.02], [-1.41, 5.74, 45.05], [-7.65, 5.74, 44.98], [-1.32, 3.03, 44.97], [1.14, 6.65, 45.02], [-3.47, 7.21, 44.05], [-6.19, 6.37, 43.84], [-3.59, 10.05, 43.84], [-0.45, 0.66, 43.63], [-2.08, 1.8, 43.62], [-4.41, 5.66, 43.29], [-2.32, 8.61, 43.3], [1.62, 3.61, 42.97], [-0.01, 4.75, 42.96], [-2.63, 4.95, 42.75], [-1.05, 7.17, 42.75], [-5.34, 4.1, 42.54], [0.92, 2.35, 41.61], [2.59, 4.67, 41.61], [-7.43, 5.58, 41.58], [-1.16, 5.58, 41.58], [-3.25, 8.8, 41.56], [-4.9, 6.48, 41.56], [-1.16, 1.14, 40.63], [0.31, 6.2, 40.41], [-1.28, 3.98, 40.41], [-2.32, 6.41, 40.21], [-3.95, 7.55, 40.19], [2.09, 5.5, 39.87], [-0.0, 2.54, 39.87], [-4.42, 3.44, 39.55], [-6.05, 4.59, 39.53], [-4.49, 10.7, 39.33], [-7.09, 7.01, 39.33], [1.16, 3.94, 39.12], [-0.94, 8.1, 38.19], [-3.45, 4.51, 38.18], [-0.93, 5.42, 38.16], [-7.2, 5.42, 38.16], [-0.93, 2.73, 38.13], [1.59, 6.31, 38.13], [-3.02, 6.89, 37.21], [-5.73, 6.04, 36.99], [-3.14, 9.73, 36.99], [0.0, 0.34, 36.79], [-1.63, 1.48, 36.77], [-3.95, 5.33, 36.45], [-1.86, 8.29, 36.45], [2.08, 3.28, 36.13], [0.45, 4.42, 36.11], [-2.17, 4.63, 35.91], [-0.59, 6.85, 35.91], [-4.88, 3.78, 35.7], [1.44, 2.04, 34.73], [3.04, 4.38, 34.75], [-6.97, 5.27, 34.68], [-0.72, 5.26, 34.74], [-2.74, 8.49, 34.68], [-4.49, 6.14, 34.75], [-0.67, 0.88, 33.76], [0.75, 5.9, 33.63], [-0.79, 3.66, 33.58], [-1.98, 6.01, 33.35], [-3.59, 7.24, 33.4], [2.57, 5.23, 33.01], [0.51, 2.27, 32.99], [-4.12, 3.02, 32.57], [-5.35, 4.56, 32.31], [-3.97, 10.54, 32.43], [-6.58, 6.82, 32.38], [1.62, 3.72, 32.24], [-0.74, 7.63, 31.28], [-2.74, 3.4, 31.18], [-0.53, 5.06, 31.4], [-6.74, 5.34, 31.07], [-0.32, 2.44, 31.21], [1.84, 6.18, 31.41], [-5.59, 6.21, 29.58], [-2.53, 9.64, 30.04], [-8.3, 5.85, 29.93], [-1.91, 1.78, 30.26], [-2.6, 7.71, 30.34], [-1.31, 5.83, 29.23]], "largest_force_eV_per_A": 0.05}, "notes_on_the_results": {"warnings": ["Alone, the slab of NbFeSb has states deep in its gap, as a face that isn't fully reconstructed does. Its bare levels, the dipole and the work may therefore be far from a real surface's, and so may the line-up where the crystals hardly bond.", "LaSb₅O₁₂'s bare levels, and so the dipole, are those of its partly filled plane, and may be far from a real surface's. So may the line-up, where the crystals hardly bond.", "The joined cell has next to no gap in r²SCAN, so the offsets depend on how the states there are filled.", "The joined cell has rearranged, moving an atom of O in LaSb₅O₁₂ by 3.7 Å, and another search could end elsewhere.", "The crystals have begun to react or mix, and the values include that. These atoms have lost at least half of their shortest bonds to their own crystal, and are bonded to the other: 1 O of LaSb₅O₁₂ (from Sb to Nb).", "Alone, the slab of LaSb₅O₁₂ has rearranged, moving an atom of O by 3.2 Å. Its bare levels are that slab's, and the work is measured against it.", "The joined cell is the search's own, and wasn't started again from the lower bare film, so it may not be the lowest. A lower one would have a higher work, and could have another line-up and dipole.", "The comparison with measurements had each search's own bare slabs and joined cell, so it doesn't test a work that is found this way."]}, "run_times": ["structure search with the learned potential PET-MAD and D3 (207 atoms): 807 s on 16 vCPUs (AMD EPYC).", "r²SCAN+rVV10 potentials and edges of a bulk crystal in our DFT code, 2 runs (3 to 18 atoms): 3 to 7 s each on 16 vCPUs (AMD EPYC).", "HSE06 band edges of a bulk crystal in our DFT code, 2 runs (3 to 18 atoms): 11 to 17 s each on 16 vCPUs (AMD EPYC).", "r²SCAN+rVV10 relaxation of a slab in our DFT code, 3 runs (99 to 207 atoms): 192 to 2,110 s each on 16 vCPUs (Intel Xeon).", "r²SCAN+rVV10 single point of a slab in our DFT code, 3 runs (99 to 207 atoms): 103 to 421 s each on 16 vCPUs (Intel Xeon).", "r²SCAN+rVV10 relaxation of the film that starts from the table's slab in our DFT code (108 atoms): 292 s on 16 vCPUs (Intel Xeon).", "r²SCAN+rVV10 single point of the film that starts from the table's slab in our DFT code (108 atoms): 167 s on 16 vCPUs (Intel Xeon).", "HSE06 band edges of NbFeSb, at listed points and over the zone, in our DFT code (3 atoms): 15 s on 16 vCPUs (AMD EPYC).", "HSE06 band edges of LaSb₅O₁₂, at listed points and over the zone, in our DFT code (18 atoms): 48 s on 16 vCPUs (Intel Xeon)."]}